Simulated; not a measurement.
{"reaction": "NbF5 + In(CH3)3 → Nb(CH3)F4 + In(CH3)2F", "what": "Exchange of ligands in the gas: F on Nb changes places with CH3 on the In of In(CH3)3.", "about": "One reaction of two uncharged molecules in the gas. The first is a precursor for atomic layer or chemical vapour deposition, a fragment of one or the product of its earlier exchanges, and the other a co-reactant, etchant, by-product or radical that it may meet. Such reactions run where doses overlap, and are only analogues of those on a surface. The reaction was listed by rule, so the same pair may react faster in another way, and its molecules may never have been made. Each is taken as a monomer, though some, such as BH3 and many of Al's, dimerise. Formulas show which atoms are joined, and no multiple bonds.", "method": {"program": "PySCF 2.15.1, in Gaussian basis sets with density fitting. Elements beyond Kr have scalar-relativistic core potentials, and lighter ones no relativity.", "search": "The learned potential OrbMol-v2 searched each molecule's shapes, conformers and spins. It sought the path from random guesses with the bonds half made, and by drawing the free molecules together, and followed each saddle down on both sides. Isomers of one complex are taken to interconvert freely.", "structures": "The lowest few forms of each molecule and the lowest path's saddles were relaxed in ωB97X-D3(BJ), in def2-TZVP with def2-SVP on C and H. So were that path's intermediates, and the reactants' complex and the deepest one where the potential binds them by over 34 kJ/mol, in one whole spin. That functional also gave the harmonic vibrations (by finite differences), the dipoles, the Mayer bond orders and the Hirshfeld charges, whose free atoms are spherical, spin-restricted Hartree–Fock ones.", "energies": "Single points on those structures in def2-TZVPD, with no counterpoise correction. ωB97M-V is the main method, and each molecule has the spin that is lowest in it. Open shells are unrestricted, and so is a singlet saddle, pair's complex or molecule with a partly filled d shell, where ωB97X-D3(BJ) finds that lower. Those states were tested for stability only in that functional, from which the others start. The d⁰ molecules of Cr, Ru and Os were tested too, unless a doubt says otherwise, but are taken as open shells only where all four functionals prefer that by 8 kJ/mol or more, since exact exchange favours it. Other singlet molecules are restricted and untested. r²SCAN has no exact exchange, and usually puts barriers too low. Spin–orbit coupling is left out, but for the levels of free O, OH and halogen atoms, which are from separate first-order PBE0 runs in our DFT code.", "CCSD(T)": "On restricted Hartree–Fock orbitals with a frozen core, in def2-TZVPP, plus MP2's change on going to def2-QZVPP. It isn't extrapolated to a complete basis. Transition metals' outer s and p shells, and the d shells of Ga to Br and In to I, are correlated in these valence bases with no counterpoise correction, which overbinds their saddles and complexes (by up to 26 kJ/mol, or 39%, in a few tests in MP2).", "thermal_terms": "Ideal gases at 1 bar, of rigid rotors with unscaled harmonic vibrations, each in one conformer. The entropy of modes under about 100 cm⁻¹ is damped by Grimme's formula. All the methods share these terms.", "rates": "Transition-state theory from the free reactants over each saddle, with Eckart's tunnelling. That is in series with their meeting, as hard spheres 5 Å across, and with the products' parting, by detailed balance with such a meeting (or for a single product, with its falling apart at kT/h). They're forward rates, in the limit of high pressure, with any complex in a steady state. An error of 10 kJ/mol changes one eightfold at 300 °C. The shared entropies' error can be tenfold too, and isn't in the spread."}, "known_errors": ["Against measurements on small molecules, ωB97M-V missed three of our five marks. Its reaction enthalpies are off by 7 kJ/mol on average (8%) in 27 cases with no transition metal, which passed, and by 20 (24%) in 14 with one, which missed. Its 16 rates of abstraction are off threefold on average, which passed. Its 12 other rates are off twentyfold, and their changes between like cases by 106%, which missed. The worst are its only two of transition metals: Ti(NMe2)4 with NH3 is ten million times too slow, for no known reason, and Fe(CO)4 with H2, which changes spin, 20,000 times too fast. Its 20 activation energies are off by 7 kJ/mol (42%), which missed. In that order CCSD(T), which lacks that Ti case, is off by 6%, 16%, elevenfold, eightfold and 21%. Four more cases have no calculated rate. Nearly all the rates are of silanes and germanes, and none is of Mo, W, Ru, Rh or Ir, nor of an exchange between centres, a silylation, an addition to an oxo or a transfer of O.", "In 47 random cases with a rate, most of them small, a separate search from other random starts gave one over ten times higher in 1 (2%), by 300,000 times, and over ten times lower in 2.", "DFT refines only the potential's lowest saddle for a stage, unless that fails. "], "molecules": {"NbF5": {"spin": "singlet", "reacting_bonds": ["Nb–F 1.87 Å, order 0.93"], "charges_e": ["Nb +1.16"], "dipole_D": 0.01, "symmetry_number": 6}, "In(CH3)3": {"spin": "singlet", "reacting_bonds": ["In–C 2.15 Å, order 1.03"], "charges_e": ["In +0.60"], "dipole_D": 0.01, "symmetry_number": 6}, "Nb(CH3)F4": {"spin": "singlet", "reacting_bonds": ["Nb–C 2.12 Å, order 1.11"], "charges_e": ["Nb +1.06"], "dipole_D": 1.65, "symmetry_number": 2}, "In(CH3)2F": {"spin": "singlet", "reacting_bonds": ["In–F 1.98 Å, order 0.78"], "charges_e": ["In +0.68"], "dipole_D": 3.74, "symmetry_number": 2}}, "reaction_enthalpy_at_298_K_kJ_mol": {"ωB97M-V": 38.8, "PW6B95-D3(BJ)": 33.9, "PBE0-D3(BJ)": 37.9, "r²SCAN-D4": 39.9, "CCSD(T)": 39.8, "range": "6.0 kJ/mol, 16% of their mean size", "signs": "agree"}, "of_which_zero_point_kJ_mol": 1.1, "reaction_entropy_at_298_K_J_mol_K": 5.6, "ωB97M-V_reaction_free_energy_at_1_bar_kJ_mol": {"100 °C": 36.5, "200 °C": 35.7, "300 °C": 34.9, "400 °C": 34.0}, "paths": [{"whole_spin": "singlet", "tries": 64, "path": "The lowest found. A lower one may exist.", "stages": [{"no_barrier": "On the potential the free reactants can fall together into an intermediate with both the old and the new bonds with no barrier. ωB97X-D3(BJ) single points at 22 places on that approach, from +2 to -87 kJ/mol over those molecules in their lowest spins, show none over 4 kJ/mol, though one between two of them wouldn't show, and that functional and basis tend to bind more than ωB97M-V does."}, {"saddle_between": "an intermediate with both the old and the new bonds and the products' complex, by descents in DFT", "imaginary_mode_cm-1": "67i", "enthalpy_over_the_free_reactants_at_298_K_kJ_mol": {"ωB97M-V": -52.6, "PW6B95-D3(BJ)": -54.5, "PBE0-D3(BJ)": -40.7, "r²SCAN-D4": -50.9, "range": "13.8 kJ/mol, 28% of their mean size", "signs": "agree"}, "of_which_zero_point_kJ_mol": 7.2, "entropy_at_298_K_J_mol_K": -195.7, "parting": ["Nb–F 2.11 Å, order 0.41", "In–C 2.97 Å, order 0.10"], "forming": ["Nb–C 2.21 Å, order 1.01", "In–F 2.12 Å, order 0.36"], "charge_on_the_first_reactants_atoms_e": -0.29, "structure_Å": "Nb 0.00 0.00 0.00; F -1.10 -1.00 -1.14; F 1.52 -1.04 0.17; F -1.77 1.14 -0.07; F -0.77 -0.78 1.57; F 0.76 1.11 -1.28; In -2.45 1.52 1.90; C 0.49 1.62 1.42; H 0.10 1.58 2.45; H 0.38 2.64 1.01; H 1.57 1.42 1.52; C -3.53 -0.19 2.47; H -4.53 0.07 2.83; H -3.60 -0.85 1.59; H -2.98 -0.72 3.26; C -2.14 3.60 2.12; H -1.39 3.80 2.90; H -1.78 4.01 1.17; H -3.08 4.11 2.40"}], "lowest_complexes_found": [{"what": "the products' complex", "enthalpy_over_the_free_reactants_at_298_K_kJ_mol": {"ωB97M-V": -105.5, "PW6B95-D3(BJ)": -102.9, "PBE0-D3(BJ)": -91.6, "r²SCAN-D4": -102.2, "range": "13.9 kJ/mol, 14% of their mean size", "signs": "agree"}, "entropy_at_298_K_J_mol_K": -175.0, "parting": ["Nb–F 2.07 Å, order 0.47", "In–C 4.76 Å, order 0.00"], "forming": ["Nb–C 2.13 Å, order 1.12", "In–F 2.19 Å, order 0.27"], "other_bonds_between_the_two": ["F–In 2.21 Å, order 0.25"], "charge_on_the_first_reactants_atoms_e": -0.29}, {"what": "an intermediate with both the old and the new bonds", "enthalpy_over_the_free_reactants_at_298_K_kJ_mol": {"ωB97M-V": -60.0, "PW6B95-D3(BJ)": -59.1, "PBE0-D3(BJ)": -52.6, "r²SCAN-D4": -63.9, "range": "11.3 kJ/mol, 19% of their mean size", "signs": "agree"}, "entropy_at_298_K_J_mol_K": -183.7, "parting": ["Nb–F 2.01 Å, order 0.55", "In–C 2.40 Å, order 0.31"], "forming": ["Nb–C 2.35 Å, order 0.79", "In–F 2.20 Å, order 0.25"], "charge_on_the_first_reactants_atoms_e": -0.2}]}], "rates": {"°C": [100, 200, 300, 400], "log10_rate_constant_cm3_per_molecule_and_s": {"ωB97M-V": [-14.7, -13.5, -12.7, -12.3], "PW6B95-D3(BJ)": [-14.1, -13.0, -12.3, -12.0], "PBE0-D3(BJ)": [-14.6, -13.4, -12.8, -12.9], "r²SCAN-D4": [-14.9, -13.6, -12.8, -12.4], "range": [0.8, 0.6, 0.5, 0.9]}, "ωB97M-V_log10_chance_per_collision": [-5.1, -3.9, -3.2, -2.8], "ωB97M-V_limited_at_300_°C_by": "the products' parting, so this is only a ceiling, and the need to line up can make the real rate far lower", "ωB97M-V_tunnelling_factor_at_the_highest_saddle": [1.0, 1.0, 1.0, 1.0]}, "doubts": ["Some of these results are doubtful; see the notes after them."], "notes_on_the_results": {"doubts": ["Its highest saddle lies below the free reactants in electronic energy, where transition-state theory overstates the rate."]}, "run_times": ["search over shapes, conformers and spins, with the learned potential OrbMol-v2, 4 runs (6 to 13 atoms): 15 to 30 s each on 4 vCPUs (AMD EPYC, Intel Xeon).", "ωB97X-D3(BJ) relaxations and vibrations, and single points in four functionals, in PySCF, 2 runs (6 to 9 atoms): 133 to 408 s each on 8 vCPUs (AMD EPYC).", "ωB97X-D3(BJ) relaxations and vibrations, and single points in four functionals, in PySCF, 2 runs (10 to 13 atoms): 242 to 356 s each on 4 vCPUs (AMD EPYC, Intel Xeon).", "search for a reaction's path, with the learned potential OrbMol-v2 (19 atoms): 546 s on 16 vCPUs (AMD EPYC).", "ωB97X-D3(BJ) single points along a path, in PySCF (19 atoms): 428 s on 16 vCPUs (AMD EPYC).", "ωB97X-D3(BJ) single points along a path, and a saddle search from its top, in PySCF (19 atoms): 6,025 s on 16 vCPUs (AMD EPYC).", "ωB97X-D3(BJ) relaxation of a complex, its vibrations, and single points in four functionals, in PySCF, 3 runs (19 atoms): 1,553 to 2,062 s each on 16 vCPUs (AMD EPYC).", "CCSD(T) in a triple-zeta basis, and MP2 in that and a quadruple-zeta one, in PySCF, 3 runs (6 to 13 atoms): 203 to 517 s each on 8 vCPUs (AMD EPYC).", "CCSD(T) in a triple-zeta basis, and MP2 in that and a quadruple-zeta one, in PySCF (9 atoms): 514 s on 16 vCPUs (Intel Xeon)."]}